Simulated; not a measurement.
{"series": "Local modes of C_P–P_In in zinc-blende InP, by charge", "what_changes": "the charge", "about": "These values are gathered from the members' own records, and the series may have further members that aren't given here. A pair of members is compared in the methods that have both. The methods disagree on it if two put it in opposite orders, each by more than any stated margin, and it's otherwise too close to tell if one is within that margin. Signs are counted likewise. A percentage is null where the mean size is within the margin. Agreement between methods doesn't show that they're right.", "quantities": [{"quantity": "the harmonic wavenumber of the highest local vibrational mode of the defect's light atoms and their neighbours, in cm⁻¹", "methods_and_checks": ["Plane-wave PAW DFT in VASP, by finite displacements, in cells of 64 to 224 sites. Each method relaxes the defect itself, on one fixed lattice. A mode counts as local only outside the host's phonon bands, so a defect with none may still vibrate faster than one whose mode lies in a gap between them. Another method's value is for the mode that is highest in r²SCAN, though it may not be that method's own highest. It's r²SCAN's value times their ratio, which may be from a smaller cell or fewer k-points. A small v is a vacancy. For modes of heavier atoms, r²SCAN passed a check against 45 measured lines in semiconductors, with none in an oxide. It found no mode for one. Its harmonic values of the rest were 2.0% off on average and 9% at worst, and its changes between defects in one host were 8% off, with the right sign in 269 of the 270 that were over 3%. HSE06 was about 2% off, and PBEsol and RPBE 3 to 4% too low."], "members": [{"member": "-1", "note": "In r²SCAN it lies 123% above the host's phonon bands. The light atom with the largest share is C (79%), which is nearest to P at 1.74 Å and In at 2.34 Å.", "r²SCAN": 762.0, "HSE06": 771.0, "PBEsol": 670.0, "RPBE": 688.0}, {"member": "+1", "note": "In r²SCAN it lies 93% above the host's phonon bands. The light atom with the largest share is C (80%), which is nearest to P at 1.79 Å and In at 2.38 Å.", "r²SCAN": 660.0, "HSE06": 658.0, "PBEsol": 651.0, "RPBE": 658.0}], "agreement": {"margin": 10.0, "all methods": {"on_each_member's_sign": {"agree": 2, "disagree": 0}, "on_each_pair's_order": {"agree": 1, "disagree": 0}}, "HSE06 against r²SCAN": {"on_each_member's_sign": {"agree": 2, "disagree": 0}, "on_each_pair's_order": {"agree": 1, "disagree": 0}, "mean_difference": 3.5, "mean_absolute_difference_as_percent_of_the_mean_size": 0.8, "mean_absolute_difference_in_changes_between_members_as_percent_of_their_mean_size": 10.8}, "PBEsol against r²SCAN": {"on_each_member's_sign": {"agree": 2, "disagree": 0}, "on_each_pair's_order": {"agree": 1, "disagree": 0}, "mean_difference": -50.5, "mean_absolute_difference_as_percent_of_the_mean_size": 7.1, "mean_absolute_difference_in_changes_between_members_as_percent_of_their_mean_size": 81.4}, "RPBE against r²SCAN": {"on_each_member's_sign": {"agree": 2, "disagree": 0}, "on_each_pair's_order": {"agree": 1, "disagree": 0}, "mean_difference": -38.0, "mean_absolute_difference_as_percent_of_the_mean_size": 5.3, "mean_absolute_difference_in_changes_between_members_as_percent_of_their_mean_size": 70.6}}}]}